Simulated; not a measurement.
{"material": "P-3m1 La₂O₃(0001) on P-3m1 CaMg₂As₂(0001)", "family": "junctions of semiconductors and insulators", "design": {"substrate": "CaMg2As2", "film": "La2O3", "fit": 1}, "method": "One abrupt interface between two stoichiometric slabs in vacuum, at 0 K, with the film strained to the substrate. Indices are on the axes of each space group's standard setting. Each crystal was relaxed beforehand in r²SCAN+rVV10 in VASP. The learned potential PET-MAD ranked its faces and endings, and with D3 chose the arrangement, and but for magnetic metals and some other magnets set the film's thinning and inner displacements and each slab's far face, which DFT holds as they are. r²SCAN+rVV10 in our DFT code (PAW, 480 eV, dipole correction) relaxed up to 6 Å on each side of the interface, and the same atoms of each slab alone, for up to three pairs of endings. The values are those of the pair with the highest work of separation less the cost of its two cuts, which is the potential's less what the bare slabs gain in DFT. Band edges are those of the unstrained bulk crystals in HSE06, plus any spin–orbit shift from r²SCAN in VASP, lined up by the atoms' potentials in each slab's middle, and followed to the interface along any field there.", "check_against_measurements": {"summary": "The valence offsets were compared with published measurements on 103 pairs, whatever face was measured, and the conduction offsets on 40, many of them derived from measured gaps. They were 0.91 and 0.93 eV off (root mean square). Half of the valence offsets were within 0.38 eV, but 19 missed by over 1 eV, and the worst by 3.9 eV. Sorted afterwards, those with a face that is said to be made neutral by a partly filled plane, or with a warning of a field, did no better than predicting no change, and those with a gap of over 6 eV were about 1.2 eV off. The work and the dipole are unchecked. About a fifth of the library was added after this comparison: most of its magnets, ordered alloys and semimetals, every crystal of over 24 atoms, and those with Pr, Nd or a noble gas.", "properties": {"valence offset": {"bar": "missed, with a mean error in a change of 0.92 eV, against a bar of 0.35 and 1.76 for predicting no change", "least_change_taken_as_resolved": "0.95 eV"}, "conduction offset": {"bar": "missed, with a mean error in a change of 0.70 eV, against a bar of 0.35 and 1.42 for predicting no change", "least_change_taken_as_resolved": "0.95 eV"}}}, "warnings": ["Nothing tests how far the two crystals would react in time, or whether this interface could be grown. Other faces, endings or oxygen contents can give very different values."], "caution": "Some of these results are doubtful; see the notes after them.", "substrate": {"formula": "CaMg2As2", "space_group": "P-3m1", "lattice_lengths_A": [4.335, 4.335, 7.099], "face": "(0001)", "cells_in_the_ending": 1, "outer_planes_before_relaxing": "Mg, As at 0.8 Å, Ca at 2.6 Å", "on_the_relaxed_bare_face": "each element's outermost atom lies at a depth of 0.0 Å for Mg, 0.6 Å for As and 2.5 Å for Ca", "hse06_gap_eV": 1.84, "r2scan_rvv10_gap_without_spin_orbit_coupling_eV": 1.64, "spin_orbit_coupling_included": true, "bare_ionisation_energy_eV": 3.96, "bare_electron_affinity_eV": 2.11}, "film": {"formula": "La2O3", "space_group": "P-3m1", "lattice_lengths_A": [3.924, 3.924, 6.077], "face": "(0001)", "cells_in_the_ending": 1, "outer_planes_before_relaxing": "O, La at 0.7 Å, O at 2.1 Å", "on_the_relaxed_bare_face": "each element's outermost atom lies at a depth of 0.0 Å for O and 0.7 Å for La", "note": "The lattice lengths are the unstrained crystal's, and the bare levels the strained film's.", "hse06_gap_eV": 5.27, "r2scan_rvv10_gap_without_spin_orbit_coupling_eV": 4.18, "spin_orbit_coupling_included": true, "bare_ionisation_energy_eV": 6.89, "bare_electron_affinity_eV": 1.61}, "fit": "4 cells of La₂O₃(0001) on 3 of CaMg₂As₂(0001), with [2-1-10] along [1-100], in 48.8 Å² and 105 atoms; the film is strained by −4.3% and −4.3% in the plane and +5.4% along its normal", "values": {"valence_offset_eV": -2.88, "conduction_offset_eV": 0.55, "work_of_separation_J_per_m2": 0.92, "shortest_distance_across_A": 2.03, "interface_dipole_eV": 0.05, "alignment": "straddling (type I), with the lower conduction edge in CaMg₂As₂ and the higher valence edge in CaMg₂As₂"}, "standard_errors": {}, "definitions": {"valence_offset_eV": "The film's valence edge less the substrate's.", "conduction_offset_eV": "The film's conduction edge less the substrate's.", "work_of_separation_J_per_m2": "The energy to part the interface into two relaxed slabs, with the film still strained.", "shortest_distance_across_A": "The shortest distance between an atom of the substrate and one of the film.", "interface_dipole_eV": "How far joining raises the film's levels against the substrate's, from where a common vacuum level puts them."}, "search": ["the learned potential PET-MAD, with D3's dispersion, relaxed 32 placings, and has a work of separation of 1.06 J/m² for this one", "CaMg₂As₂ ends, before relaxing and in one cell of its face, in Mg, As at 0.8 Å, Ca at 2.6 Å", "La₂O₃ ends, before relaxing and in one cell of its face, in O, La at 0.7 Å, O at 2.1 Å"], "other_endings": [], "bonding": "shortest distance across 2.03 Å (O–Mg, the film's atom first); contacts within 1.17 times their covalent radii and 0.7 Å of both atoms' shortest: O–Mg 6.1 per nm² at 2.03 Å, La–As 6.1 per nm² at 3.55 Å", "structure": {"cell_A": [[0.0, 7.509, 0.0], [-6.503, -3.755, 0.0], [0.0, 0.0, 51.84]], "symbols": "Mg As Ca As Mg Mg As Ca As Mg Mg As Ca As Mg Mg As Ca As Mg Mg As Ca As Mg Mg As Ca As Mg Mg As Ca As Mg Mg As Ca As Mg Mg As Ca As Mg O La O La O O La O La O O La O La O O La O La O O La O La O O La O La O O La O La O O La O La O O La O La O O La O La O O La O La O O La O La O", "substrate_atoms": 45, "positions_from_the_learned_potential_A": [[-2.17, 1.26, 6.54], [-4.34, 2.51, 7.16], [-4.33, 0.0, 8.99], [-2.17, 1.25, 10.74], [-4.34, 2.5, 11.56], [-2.17, 1.25, 13.46], [-4.34, 2.5, 14.28], [-4.34, -0.0, 16.06], [-2.17, 1.25, 17.84], [-4.34, 2.5, 18.66], [-2.17, 1.25, 20.56], [-4.35, 2.5, 21.36], [-4.35, 0.02, 23.14], [-2.17, 1.25, 24.67], [-4.06, 2.68, 25.76], [-4.34, -2.5, 6.54], [-0.0, 2.51, 7.16], [-6.5, -3.75, 8.99], [-4.34, 5.01, 10.74], [0.0, 2.5, 11.56], [-4.34, -2.5, 13.46], [0.0, 2.5, 14.28], [0.0, 0.0, 16.06], [-4.34, -2.5, 17.84], [0.0, 2.5, 18.66], [-4.34, -2.5, 20.56], [-6.5, -1.24, 21.36], [-0.01, 7.49, 23.14], [-4.34, -2.5, 24.7], [-6.49, -1.58, 25.76], [-0.0, 5.01, 6.54], [-2.17, -1.25, 7.16], [-2.16, 3.76, 8.99], [-6.5, 1.25, 10.74], [-2.17, 6.26, 11.56], [0.0, 5.01, 13.46], [-2.17, 6.26, 14.28], [-2.17, 3.75, 16.06], [0.0, 5.01, 17.84], [-2.17, 6.26, 18.66], [0.0, 5.01, 20.56], [-2.16, 6.25, 21.36], [-2.15, 3.75, 23.14], [-0.0, 5.0, 25.75], [-2.46, -1.1, 25.76], [-1.09, 3.13, 45.3], [-0.01, 1.25, 44.56], [-2.17, 1.25, 42.96], [-1.09, 3.12, 41.39], [-0.01, 1.25, 40.64], [-1.09, 3.13, 38.87], [-0.01, 1.25, 38.14], [-2.17, 1.25, 36.56], [-1.09, 3.13, 34.98], [-0.01, 1.25, 34.25], [-1.1, 3.16, 32.4], [-6.47, -2.48, 31.75], [-2.17, 1.25, 29.94], [-1.27, 3.21, 28.59], [-0.03, 1.49, 27.65], [-1.09, -0.63, 45.3], [-0.01, 5.0, 44.56], [-2.17, 5.01, 42.96], [-1.09, -0.63, 41.39], [-0.01, 5.0, 40.64], [-1.09, -0.63, 38.87], [-0.01, 5.0, 38.14], [-2.17, 5.0, 36.56], [-1.09, -0.63, 34.98], [-0.01, 5.0, 34.25], [-1.06, 6.87, 32.4], [-0.01, 5.0, 31.63], [-2.48, 4.9, 30.15], [-0.94, -0.51, 28.59], [-0.01, 5.01, 29.11], [-4.34, 1.25, 45.3], [-3.26, -0.63, 44.56], [-5.42, -0.62, 42.96], [-4.35, 1.25, 41.39], [-3.26, -0.63, 40.64], [-4.34, 1.25, 38.87], [-3.26, -0.63, 38.14], [-5.43, -0.63, 36.56], [-4.34, 1.25, 34.98], [-3.26, -0.63, 34.25], [-4.37, 1.23, 32.4], [-3.27, -0.68, 31.75], [-5.18, -0.83, 30.15], [-4.32, 1.07, 28.6], [-3.03, -0.71, 27.65], [-4.34, -2.51, 45.3], [-3.26, 3.13, 44.56], [-5.42, 3.13, 42.96], [-4.35, -2.51, 41.39], [-3.26, 3.13, 40.64], [-4.34, -2.51, 38.87], [-3.26, 3.13, 38.14], [-5.43, 3.12, 36.56], [-4.34, -2.51, 34.98], [-3.26, 3.13, 34.25], [-4.35, -2.51, 32.58], [-3.31, 3.16, 31.75], [-5.36, 3.45, 30.15], [-4.34, -2.5, 28.55], [-3.45, 2.98, 27.65]], "relaxed_positions_A": [[-2.17, 1.26, 6.54], [-4.34, 2.51, 7.16], [-4.33, 0.0, 8.99], [-2.17, 1.25, 10.74], [-4.34, 2.5, 11.56], [-2.17, 1.25, 13.46], [-4.34, 2.5, 14.28], [-4.34, 0.0, 16.06], [-2.17, 1.25, 17.84], [-4.34, 2.5, 18.66], [-2.17, 1.25, 20.56], [-4.35, 2.5, 21.38], [-4.32, 0.01, 23.14], [-2.17, 1.25, 24.75], [-4.08, 2.68, 25.79], [-4.34, -2.5, 6.54], [-0.0, 2.51, 7.16], [-6.5, -3.75, 8.99], [-4.34, 5.01, 10.74], [0.0, 2.5, 11.56], [-4.34, -2.5, 13.46], [0.0, 2.5, 14.28], [0.0, 0.0, 16.06], [-4.34, -2.5, 17.84], [0.0, 2.5, 18.66], [-4.34, -2.5, 20.56], [-6.5, -1.24, 21.38], [-0.01, 7.52, 23.14], [-4.34, -2.5, 24.73], [-6.47, -1.56, 25.79], [-0.0, 5.01, 6.54], [-2.17, -1.25, 7.16], [-2.16, 3.76, 8.99], [-6.5, 1.25, 10.74], [-2.17, 6.26, 11.56], [0.0, 5.01, 13.46], [-2.17, 6.26, 14.28], [-2.17, 3.75, 16.06], [0.0, 5.01, 17.84], [-2.17, 6.26, 18.66], [0.0, 5.01, 20.56], [-2.16, 6.25, 21.38], [-2.17, 3.74, 23.14], [-0.0, 5.01, 25.83], [-2.46, -1.12, 25.79], [-1.09, 3.13, 45.37], [-0.01, 1.25, 44.63], [-2.17, 1.26, 43.03], [-1.09, 3.13, 41.46], [-0.0, 1.25, 40.71], [-1.09, 3.13, 38.94], [-0.0, 1.25, 38.21], [-2.17, 1.25, 36.63], [-1.09, 3.13, 35.05], [-0.01, 1.25, 34.32], [-1.09, 3.16, 32.45], [-6.46, -2.48, 31.8], [-2.17, 1.25, 29.99], [-1.27, 3.21, 28.61], [-0.01, 1.51, 27.7], [-1.09, -0.63, 45.37], [-0.01, 5.01, 44.63], [-2.17, 5.01, 43.03], [-1.09, -0.63, 41.46], [-0.0, 5.01, 40.71], [-1.09, -0.63, 38.94], [-0.0, 5.01, 38.21], [-2.17, 5.0, 36.63], [-1.09, -0.63, 35.05], [-0.01, 5.0, 34.32], [-1.06, 6.87, 32.45], [-0.01, 5.0, 31.67], [-2.47, 4.92, 30.22], [-0.93, -0.51, 28.62], [-0.01, 5.01, 29.15], [-4.34, 1.25, 45.37], [-3.26, -0.63, 44.63], [-5.42, -0.62, 43.03], [-4.34, 1.25, 41.46], [-3.26, -0.63, 40.71], [-4.34, 1.25, 38.94], [-3.26, -0.63, 38.21], [-5.42, -0.63, 36.63], [-4.34, 1.25, 35.05], [-3.26, -0.63, 34.32], [-4.37, 1.23, 32.45], [-3.26, -0.68, 31.8], [-5.2, -0.84, 30.22], [-4.32, 1.06, 28.62], [-3.03, -0.74, 27.7], [-4.34, -2.5, 45.37], [-3.26, 3.13, 44.63], [-5.42, 3.13, 43.03], [-4.34, -2.51, 41.46], [-3.26, 3.13, 40.71], [-4.34, -2.5, 38.94], [-3.26, 3.13, 38.21], [-5.42, 3.13, 36.63], [-4.34, -2.5, 35.05], [-3.26, 3.13, 34.32], [-4.34, -2.5, 32.64], [-3.3, 3.16, 31.8], [-5.35, 3.43, 30.22], [-4.34, -2.5, 28.62], [-3.47, 2.99, 27.7]], "largest_force_eV_per_A": 0.059}, "notes_on_the_results": {"warnings": ["In the slab of La₂O₃, the elements' potentials have shifted from the bulk's by amounts that differ by 0.42 eV, and their mean places its edges.", "The joined cell has rearranged, moving an atom of O in La₂O₃ by 1.2 Å, and another search could end elsewhere."]}, "run_times": ["structure search with the learned potential PET-MAD and D3 (105 atoms): 172 s on 16 vCPUs (AMD EPYC).", "r²SCAN+rVV10 potentials and edges of a bulk crystal in our DFT code, 2 runs (5 atoms): 6 to 8 s each on 16 vCPUs (AMD EPYC).", "HSE06 band edges of a bulk crystal in our DFT code, 2 runs (5 atoms): 7 to 8 s each on 16 vCPUs (AMD EPYC).", "r²SCAN+rVV10 relaxation of a slab in our DFT code, 3 runs (45 to 105 atoms): 36 to 776 s each on 16 vCPUs (AMD EPYC, Intel Xeon).", "r²SCAN+rVV10 single point of a slab in our DFT code, 3 runs (45 to 105 atoms): 18 to 155 s each on 16 vCPUs (AMD EPYC)."]}